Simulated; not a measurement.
{"material": "P6/mmm YCu₅(10-10) on Pm-3m SrTiO₃(100)", "family": "metals on semiconductors and insulators", "design": {"substrate": "SrTiO3", "film": "YCu5", "fit": 1}, "method": "One abrupt interface between two stoichiometric slabs in vacuum, at 0 K, with the film strained to the substrate. Indices are on the axes of each space group's standard setting. Each crystal was relaxed beforehand in r²SCAN+rVV10 in VASP. The learned potential PET-MAD ranked its faces and endings, and with D3 chose the arrangement, and but for magnetic metals and some other magnets set the film's thinning and inner displacements and each slab's far face, which DFT holds as they are. r²SCAN+rVV10 in our DFT code (PAW, 480 eV, dipole correction) relaxed up to 6 Å on each side of the interface, and the same atoms of each slab alone, for up to three pairs of endings. The values are those of the pair with the highest work of separation less the cost of its two cuts, which is the potential's less what the bare slabs gain in DFT. Band edges are those of the unstrained bulk crystals in HSE06, plus any spin–orbit shift from r²SCAN in VASP, lined up by the atoms' potentials in each slab's middle, and followed to the interface along any field there.", "check_against_measurements": {"summary": "The barriers were compared with published measurements on 249 pairs, whatever face was measured and with a pair's two barriers related by its measured gap, and were 0.45 eV off for electrons and 0.53 for holes (root mean square), with the largest misses on wide gaps. Their differences between two substrates under one metal beat predicting none, though for electrons only narrowly without the gaps of over 5 eV, but those between two metals on one substrate didn't: they were 0.44 eV off against 0.38, though 70% of those measured at 0.2 eV or more had the right sign. The works were compared with those of 62 pairs, mostly from liquid drops on ceramics or glass and then raised by 28% (the median by which the solid metals' calculated surface energies exceed their liquids' measured surface tensions), and were 0.76 J/m² too high on average, most of all on nitrides, SiC and diamond, and their differences were worse than predicting none (1.04 against 0.54 J/m²). The dipole is unchecked. Where two metals' barriers were calculated to differ by 0.65 eV or more, the measured difference was typically a third of that, so a ranking of metals is the calculation's, and may not hold in real contacts. The 25 electron barriers that were calculated at 0.6 eV or less, with 1.5 eV or more for holes, were 0.5 eV too low on average. About a fifth of the library was added after this comparison: most of its magnets, ordered alloys and semimetals, every crystal of over 24 atoms, and those with Pr, Nd or a noble gas. Eleven electron barriers with those metals, seven of them Cr's, were then 0.77 eV off, or 0.43 without Cr on BN, which was 2.2 eV too low. Three more were stopped unfinished.", "properties": {"electron barrier": {"bar": "missed, with an error in a change of substrate of 0.63 eV, against a bar of 0.40 and 1.31 for predicting no change", "least_change_taken_as_resolved": "0.65 eV"}, "hole barrier": {"bar": "missed, with an error in a change of substrate of 0.80 eV, against a bar of 0.40 and 1.71 for predicting no change", "least_change_taken_as_resolved": "0.8 eV"}}, "failed": {"a barrier's change between two metals on one substrate": "an error of 0.44 eV, against a bar of 0.40 and 0.38 for predicting no change", "work of separation": "an error in a change of 1.04 J/m², against a bar of 0.45 and 0.54 for predicting no change"}}, "known_limit": "Against measurements of liquid metals on crystals with a gap, this method's works of separation did worse than predicting no change. They are those of ideal, clean faces, and can be many times the measured ones, above all on diamond, SiC and nitrides.", "warnings": ["Nothing tests how far the two crystals would react in time, or whether this interface could be grown. Other faces, endings or oxygen contents can give very different values."], "caution": "Some of these results are doubtful; see the notes after them.", "substrate": {"formula": "SrTiO3", "space_group": "Pm-3m", "lattice_lengths_A": [3.902, 3.902, 3.902], "face": "(100)", "cells_in_the_ending": 1, "outer_planes_before_relaxing": "TiO₂, SrO at 2.0 Å", "on_the_relaxed_bare_face": "each element's outermost atom lies at a depth of 0.0 Å for O, 0.1 Å for Ti and 1.8 Å for Sr", "hse06_gap_eV": 3.34, "r2scan_rvv10_gap_without_spin_orbit_coupling_eV": 2.27, "spin_orbit_coupling_included": true, "bare_ionisation_energy_eV": 7.15, "bare_electron_affinity_eV": 3.82}, "film": {"formula": "YCu5", "space_group": "P6/mmm", "lattice_lengths_A": [4.995, 4.995, 4.01], "face": "(10-10)", "cells_in_the_ending": 1, "outer_planes_before_relaxing": "YCu, Cu at 1.4 Å, Cu₂ at 2.2 Å, Cu at 2.9 Å", "on_the_relaxed_bare_face": "each element's outermost atom lies at a depth of 0.0 Å for Cu and 0.1 Å for Y", "note": "The lattice lengths are the unstrained crystal's, and the bare levels the strained film's.", "bare_work_function_eV": 3.43}, "fit": "3 cells of YCu₅(10-10) on 4 of SrTiO₃(100), with [0001] along [010], in 60.9 Å² and 154 atoms; the film is strained by +4.2% and −2.7% in the plane and −0.4% along its normal", "values": {"electron_barrier_eV": 0.1, "hole_barrier_eV": 3.23, "work_of_separation_J_per_m2": 2.36, "shortest_distance_across_A": 2.01, "interface_dipole_eV": -0.49}, "standard_errors": {"electron_barrier_eV": 0.2, "hole_barrier_eV": 0.2, "interface_dipole_eV": 0.2}, "definitions": {"electron_barrier_eV": "The substrate's conduction edge less the Fermi level.", "hole_barrier_eV": "The Fermi level less the substrate's valence edge.", "work_of_separation_J_per_m2": "The energy to part the interface into two relaxed slabs, with the film still strained.", "shortest_distance_across_A": "The shortest distance between an atom of the substrate and one of the film.", "interface_dipole_eV": "How far joining raises the film's levels against the substrate's, from where a common vacuum level puts them.", "standard_errors": "Rough allowances for tied endings, a field in a slab, charge in r²SCAN's bands or a semimetal's gap on the k-mesh. They aren't statistical, and leave out the method's own error."}, "search": ["the learned potential PET-MAD, with D3's dispersion, relaxed 32 placings of 4 pairs of endings, and has a work of separation of 2.65 J/m² for this one", "SrTiO₃ ends, before relaxing and in one cell of its face, in TiO₂, SrO at 2.0 Å", "YCu₅ ends, before relaxing and in one cell of its face, in YCu, Cu at 1.4 Å, Cu₂ at 2.2 Å, Cu at 2.9 Å"], "other_endings": ["in the same DFT with SrTiO₃ ending in SrO, TiO₂ at 2.0 Å, which ranks 0.97 J/m² behind: electron barrier 0.17 eV, hole barrier 3.16 eV, dipole +1.99 eV and work of separation 1.40 J/m², with a bare ionisation energy of 4.60 eV for SrTiO₃ and Y–O nearest across (its joined cell's furthest atom, of Y, moved 0.64 Å; less sure, for charge in r²SCAN's own bands)", "in the same DFT with YCu₅ ending in Cu, Cu₂ at 0.7 Å, Cu at 1.4 Å, YCu at 2.9 Å, which ranks 1.18 J/m² behind: electron barrier 0.24 eV, hole barrier 3.09 eV, dipole +0.30 eV and work of separation 1.18 J/m², with a bare work function of 4.36 eV for YCu₅ and Cu–O nearest across (its joined cell's furthest atom, of Cu, moved 0.34 Å; less sure, for charge in r²SCAN's own bands)"], "bonding": "shortest distance across 2.01 Å (Cu–O, the film's atom first); contacts within 1.17 times their covalent radii and 0.7 Å of both atoms' shortest: Cu–O 1.6 per nm² at 2.01 Å, Y–O 19.7 per nm² at 2.30–2.54 Å, Cu–Ti 3.3 per nm² at 2.61–2.64 Å", "structure": {"cell_A": [[3.902, 0.0, 0.0], [0.0, 15.608, 0.0], [0.0, 0.0, 44.8]], "symbols": "Sr O Ti O O Sr O Ti O O Sr O Ti O O Sr O Ti O O Sr O Ti O O Sr O Ti O O Sr O Ti O O Sr O Ti O O Sr O Ti O O Sr O Ti O O Sr O Ti O O Sr O Ti O O Sr O Ti O O Sr O Ti O O Sr O Ti O O Sr O Ti O O Sr O Ti O O Sr O Ti O O Sr O Ti O O Sr O Ti O O Cu Cu Cu Cu Y Cu Cu Cu Cu Cu Y Cu Cu Cu Cu Cu Y Cu Cu Cu Cu Cu Y Cu Cu Cu Cu Cu Y Cu Cu Cu Cu Cu Y Cu Cu Cu Cu Cu Y Cu Cu Cu Cu Cu Y Cu Cu Cu Cu Cu Y Cu", "substrate_atoms": 100, "positions_from_the_learned_potential_A": [[0.0, 0.0, 7.05], [1.95, 1.95, 6.84], [1.95, 1.95, 8.74], [3.9, 1.95, 8.79], [1.95, 15.61, 8.78], [0.0, 0.0, 10.79], [1.95, 1.95, 10.75], [1.95, 1.95, 12.69], [0.0, 1.95, 12.69], [1.95, 0.0, 12.69], [0.0, 0.0, 14.64], [1.95, 1.95, 14.64], [1.95, 1.95, 16.59], [0.0, 1.95, 16.59], [1.95, 0.0, 16.59], [0.0, 0.0, 18.54], [1.95, 1.95, 18.54], [1.95, 1.95, 20.42], [0.0, 1.96, 20.53], [1.95, 0.01, 20.51], [0.0, 15.59, 22.31], [1.95, 1.92, 22.5], [1.95, 2.02, 24.31], [0.0, 1.85, 24.51], [1.95, 0.07, 24.75], [0.0, 3.9, 7.05], [1.95, 5.85, 6.84], [1.95, 5.85, 8.74], [3.9, 5.85, 8.79], [1.95, 3.9, 8.78], [0.0, 3.9, 10.79], [1.95, 5.85, 10.75], [1.95, 5.85, 12.69], [0.0, 5.85, 12.69], [1.95, 3.9, 12.69], [0.0, 3.9, 14.64], [1.95, 5.85, 14.64], [1.95, 5.85, 16.59], [0.0, 5.85, 16.59], [1.95, 3.9, 16.59], [0.0, 3.9, 18.54], [1.95, 5.85, 18.54], [1.95, 5.86, 20.42], [0.0, 5.84, 20.53], [1.95, 3.9, 20.55], [0.0, 3.91, 22.35], [1.95, 5.89, 22.49], [1.95, 5.8, 24.32], [0.0, 5.98, 24.49], [1.95, 3.91, 24.48], [0.0, 7.81, 7.05], [1.95, 9.75, 6.84], [1.95, 9.76, 8.74], [3.9, 9.75, 8.79], [1.95, 7.8, 8.78], [0.0, 7.8, 10.79], [1.95, 9.75, 10.75], [1.95, 9.76, 12.69], [0.0, 9.76, 12.69], [1.95, 7.8, 12.69], [0.0, 7.8, 14.64], [1.95, 9.76, 14.64], [1.95, 9.76, 16.59], [0.0, 9.76, 16.59], [1.95, 7.8, 16.59], [0.0, 7.8, 18.54], [1.95, 9.76, 18.54], [1.95, 9.75, 20.46], [0.0, 9.76, 20.52], [1.95, 7.79, 20.5], [3.9, 7.82, 22.31], [1.95, 9.67, 22.5], [1.95, 9.74, 24.44], [0.0, 9.69, 24.51], [1.95, 7.74, 24.78], [0.0, 11.71, 7.05], [1.95, 13.65, 6.84], [1.95, 13.66, 8.74], [3.9, 13.65, 8.79], [1.95, 11.7, 8.78], [0.0, 11.71, 10.79], [1.95, 13.66, 10.75], [1.95, 13.66, 12.69], [0.0, 13.66, 12.69], [1.95, 11.71, 12.69], [0.0, 11.71, 14.64], [1.95, 13.66, 14.64], [1.95, 13.66, 16.59], [0.0, 13.66, 16.59], [1.95, 11.71, 16.59], [0.0, 11.71, 18.54], [1.95, 13.66, 18.54], [1.95, 13.66, 20.46], [0.0, 13.65, 20.52], [1.95, 11.71, 20.57], [3.9, 11.71, 22.34], [1.95, 13.73, 22.5], [1.95, 13.66, 24.44], [0.0, 13.73, 24.52], [1.96, 11.71, 24.5], [0.01, 6.57, 37.96], [1.96, 5.34, 37.23], [1.96, 2.6, 37.23], [0.01, 3.97, 36.75], [0.01, 6.58, 35.23], [1.96, 3.97, 35.21], [0.01, 3.98, 33.78], [1.96, 2.67, 33.08], [1.96, 5.28, 33.09], [0.01, 1.37, 32.35], [0.01, 3.97, 30.8], [1.96, 6.49, 30.85], [0.01, 6.58, 29.29], [1.96, 5.32, 28.52], [1.96, 2.65, 28.57], [0.01, 3.97, 27.93], [0.0, 7.67, 26.05], [1.96, 3.97, 26.48], [0.01, 1.37, 37.96], [1.96, 0.14, 37.23], [1.96, 13.01, 37.23], [0.01, 14.38, 36.75], [0.01, 1.37, 35.23], [1.96, 14.38, 35.21], [0.01, 14.38, 33.78], [1.96, 13.08, 33.08], [1.96, 0.07, 33.09], [0.01, 11.78, 32.35], [0.01, 14.49, 31.01], [1.96, 1.45, 30.83], [0.01, 1.37, 29.26], [1.96, 0.02, 28.73], [1.96, 13.12, 29.24], [0.01, 14.15, 28.3], [0.0, 0.11, 26.01], [1.96, 13.76, 27.05], [0.01, 11.78, 37.96], [1.96, 10.55, 37.23], [1.96, 7.8, 37.23], [0.01, 9.18, 36.75], [0.01, 11.78, 35.23], [1.96, 9.18, 35.21], [0.01, 9.18, 33.78], [1.96, 7.88, 33.08], [1.96, 10.48, 33.09], [0.01, 6.58, 32.35], [0.01, 9.1, 31.0], [1.96, 11.76, 31.1], [0.01, 11.79, 29.57], [1.96, 10.49, 29.16], [1.96, 7.91, 28.77], [0.01, 9.38, 28.29], [0.0, 11.7, 26.1], [1.96, 9.67, 27.03]], "relaxed_positions_A": [[0.0, 0.0, 7.05], [1.95, 1.95, 6.84], [1.95, 1.95, 8.74], [3.9, 1.95, 8.79], [1.95, 15.61, 8.78], [0.0, 0.0, 10.79], [1.95, 1.95, 10.75], [1.95, 1.95, 12.69], [0.0, 1.95, 12.69], [1.95, 0.0, 12.69], [0.0, 0.0, 14.64], [1.95, 1.95, 14.64], [1.95, 1.95, 16.59], [0.0, 1.95, 16.59], [1.95, 0.0, 16.59], [0.0, 0.0, 18.54], [1.95, 1.95, 18.54], [1.95, 1.95, 20.44], [0.0, 1.96, 20.53], [1.95, 0.01, 20.5], [0.0, 15.6, 22.31], [1.95, 1.91, 22.5], [1.95, 2.02, 24.34], [0.0, 1.85, 24.51], [1.95, 0.06, 24.73], [0.0, 3.9, 7.05], [1.95, 5.85, 6.84], [1.95, 5.85, 8.74], [3.9, 5.85, 8.79], [1.95, 3.9, 8.78], [0.0, 3.9, 10.79], [1.95, 5.85, 10.75], [1.95, 5.85, 12.69], [0.0, 5.85, 12.69], [1.95, 3.9, 12.69], [0.0, 3.9, 14.64], [1.95, 5.85, 14.64], [1.95, 5.85, 16.59], [0.0, 5.85, 16.59], [1.95, 3.9, 16.59], [0.0, 3.9, 18.54], [1.95, 5.85, 18.54], [1.95, 5.85, 20.44], [0.0, 5.85, 20.53], [1.95, 3.9, 20.55], [0.0, 3.91, 22.37], [1.95, 5.9, 22.5], [1.95, 5.81, 24.34], [0.0, 5.98, 24.48], [1.95, 3.91, 24.46], [0.0, 7.81, 7.05], [1.95, 9.75, 6.84], [1.95, 9.76, 8.74], [3.9, 9.75, 8.79], [1.95, 7.8, 8.78], [0.0, 7.8, 10.79], [1.95, 9.75, 10.75], [1.95, 9.76, 12.69], [0.0, 9.76, 12.69], [1.95, 7.8, 12.69], [0.0, 7.8, 14.64], [1.95, 9.76, 14.64], [1.95, 9.76, 16.59], [0.0, 9.76, 16.59], [1.95, 7.8, 16.59], [0.0, 7.8, 18.54], [1.95, 9.76, 18.54], [1.95, 9.75, 20.47], [0.0, 9.76, 20.53], [1.95, 7.8, 20.49], [3.9, 7.81, 22.31], [1.95, 9.67, 22.5], [1.95, 9.73, 24.43], [0.0, 9.68, 24.53], [1.95, 7.74, 24.77], [0.0, 11.71, 7.05], [1.95, 13.65, 6.84], [1.95, 13.66, 8.74], [3.9, 13.65, 8.79], [1.95, 11.7, 8.78], [0.0, 11.71, 10.79], [1.95, 13.66, 10.75], [1.95, 13.66, 12.69], [0.0, 13.66, 12.69], [1.95, 11.71, 12.69], [0.0, 11.71, 14.64], [1.95, 13.66, 14.64], [1.95, 13.66, 16.59], [0.0, 13.66, 16.59], [1.95, 11.71, 16.59], [0.0, 11.71, 18.54], [1.95, 13.66, 18.54], [1.95, 13.66, 20.47], [0.0, 13.65, 20.53], [1.95, 11.7, 20.56], [3.9, 11.7, 22.33], [1.95, 13.73, 22.5], [1.95, 13.67, 24.42], [0.0, 13.73, 24.53], [1.95, 11.7, 24.49], [0.0, 6.57, 38.03], [1.95, 5.34, 37.29], [1.96, 2.6, 37.29], [0.0, 3.97, 36.82], [0.0, 6.57, 35.29], [1.96, 3.97, 35.27], [0.01, 3.97, 33.85], [1.96, 2.67, 33.15], [1.96, 5.27, 33.15], [0.01, 1.37, 32.42], [0.01, 3.97, 30.84], [1.96, 6.48, 30.9], [0.01, 6.56, 29.33], [1.96, 5.34, 28.51], [1.96, 2.63, 28.53], [0.01, 3.98, 27.93], [0.0, 7.66, 26.07], [1.96, 3.98, 26.47], [0.0, 1.37, 38.03], [1.95, 0.14, 37.29], [1.96, 13.0, 37.29], [0.0, 14.38, 36.82], [0.0, 1.37, 35.29], [1.96, 14.38, 35.27], [0.01, 14.38, 33.85], [1.96, 13.08, 33.15], [1.96, 0.07, 33.15], [0.01, 11.78, 32.42], [0.01, 14.47, 31.06], [1.96, 1.46, 30.89], [0.01, 1.37, 29.31], [1.96, 0.04, 28.75], [1.96, 13.12, 29.27], [0.01, 14.15, 28.33], [0.0, 0.11, 26.02], [1.96, 13.74, 27.06], [0.0, 11.77, 38.03], [1.95, 10.54, 37.29], [1.96, 7.8, 37.29], [0.0, 9.17, 36.82], [0.0, 11.78, 35.29], [1.96, 9.17, 35.27], [0.01, 9.17, 33.85], [1.96, 7.87, 33.15], [1.96, 10.48, 33.15], [0.01, 6.57, 32.42], [0.01, 9.1, 31.05], [1.96, 11.75, 31.14], [0.01, 11.78, 29.6], [1.96, 10.48, 29.2], [1.96, 7.9, 28.79], [0.01, 9.38, 28.33], [0.0, 11.71, 26.07], [1.96, 9.68, 27.04]], "largest_force_eV_per_A": 0.013}, "notes_on_the_results": {"warnings": ["The Fermi level has reached r²SCAN's own conduction band, whose carriers hold it back, so the barriers are less sure. The edges are read just behind the relaxed atoms.", "The joined cell has rearranged, moving an atom of Y in YCu₅ by 1.4 Å, and another search could end elsewhere."]}, "run_times": ["structure search with the learned potential PET-MAD and D3 (154 atoms): 498 s on 16 vCPUs (AMD EPYC).", "r²SCAN+rVV10 potentials and edges of a bulk crystal in our DFT code (5 atoms): 4 s on 16 vCPUs (AMD EPYC).", "HSE06 band edges of a bulk crystal in our DFT code (5 atoms): 5 s on 16 vCPUs (Intel Xeon).", "r²SCAN+rVV10 relaxation of a slab in our DFT code, 7 runs (54 to 154 atoms): 67 to 990 s each on 16 vCPUs (AMD EPYC, Intel Xeon).", "r²SCAN+rVV10 single point of a slab in our DFT code, 7 runs (54 to 154 atoms): 64 to 457 s each on 16 vCPUs (Intel Xeon)."]}